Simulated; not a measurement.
{"formula": "KCmO2", "space_group": "R-3m", "property": "magnetic ground state among collinear orders", "method": {"name": "r²SCAN", "program": "dft", "known_error": "On compounds of Ce, Yb and the actinides in our tests, it told rightly whether a magnet has a net moment or is an antiferromagnet in 29 of 41, and gave moments to 30 of 43 that have no magnetic order."}, "notes": ["The moments are spins alone, and a site's is that within a sphere whose radius is about 0.4 of its atom's shortest bond.", "The values with spin–orbit coupling rest on a further run, with no atom moved and the spins started along c. All the others leave it out.", "Nearly all the compounds of Cm from which the hull is built are copies of like elements' compounds, so a missing competing phase is likelier than usual.", "The gap in r²SCAN is typically 20 to 30% too narrow, by our tests.", "With spin–orbit coupling a gap in r²SCAN is usually too narrow, so it needn't be nearer the real one than the gap without."], "caution": "Some of these results are doubtful; see the notes after them.", "values": {"magnetic_order": "antiferromagnetic", "kind_of_order_is_decided_in_this_method": true, "net_moment_μB_per_formula_unit": 0.0, "site_moments_μB": {"Cm": [6.4, -6.4]}, "with_spin_orbit": {"sizes_of_spin_moments_μB": {"Cm": 6.22}}, "without_it_on_the_same_k_points": {"sizes_of_spin_moments_μB": {"Cm": 6.4}}, "list_of_orders": [{"order": "the ground state's order (spins opposed in 2/3 of the Cm–Cm pairs at 3.58 Å, 1/3 at 6.21 Å and 2/3 at 6.57 Å)", "energy_meV_per_magnetic_atom": -25}, {"order": "spins opposed in 2/3 of the Cm–Cm pairs at 3.58 Å, 1/3 at 6.21 Å and 1/3 at 6.57 Å", "energy_meV_per_magnetic_atom": -25}, {"order": "spins opposed in 2/3 of the Cm–Cm pairs at 3.58 Å, 2/3 at 6.21 Å and 1/3 at 6.57 Å", "energy_meV_per_magnetic_atom": -25}, {"order": "spins opposed in 2/3 of the Cm–Cm pairs at 3.58 Å, 2/3 at 6.21 Å and 2/3 at 6.57 Å", "energy_meV_per_magnetic_atom": -25}, {"order": "parallel spins", "energy_meV_per_magnetic_atom": 0}]}, "structure": {"cell": {"a": 3.579, "c": 18.706}, "sites": [["K", "3a", 0, 0, 0], ["Cm", "3b", 0, 0, 0.5], ["O", "6c", 0, 0, 0.2308]], "relaxed_in": "r²SCAN", "starting_structure": "a guess, made by putting other elements into another crystal's structure, with its cell estimated from like compounds, by learned potentials and a fit to DFT's volumes"}, "ground_state": {"method": "r²SCAN", "program": "dft", "energy_above_hull_meV_per_atom": 0}, "notes_on_the_results": {"notes": ["By their coarse meshes of k-points, the list's energies can be several meV off.", "Spins are opposed in 2/3 of the Cm–Cm pairs at 3.58 Å.", "This is the lowest state found from seven collinear starts. The list's distances and energies, per Cm, are from rougher runs with fewer k-points, on the structure relaxed from parallel spins. With the two compared states relaxed and with the full k-points, this state lies 25 meV per Cm below parallel spins. The list leaves out further states, from −12.9 up.", "By our own fit to the orders' energies, the Cm–Cm pairs at 3.58 Å favour opposed spins, yet this order has 1/3 of them parallel. So a non-collinear order, which this search leaves out, may be lower."]}}